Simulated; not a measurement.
{"series": "The slip by [1 0 0] on (0 1 1) in C11b WSi2, by normal strain", "what_changes": "the normal strain", "about": "These values are gathered from the members' own records, and the series may have further members that aren't given here. A pair of members is compared in the methods that have both. The methods disagree on it if two put it in opposite orders, each by more than any stated margin, and it's otherwise too close to tell if one is within that margin. Signs are counted likewise. A percentage is null where the mean size is within the margin. Agreement between methods doesn't show that they're right.", "quantities": [{"quantity": "the highest energy on the straight path, in mJ/m²", "methods_and_checks": [{"for": ["−3% of normal strain", "+3% of normal strain"], "about": "r²SCAN relaxed a member in the DFT code, with plane waves and PAW, and any other functional is a single point on that structure, scaled to its own volume but for HSE06 and TASK. The strain lies along the normal, with the plane's lattice held. Every functional's energy is at r²SCAN's constant normal stress, and counts the work done against that, which is most of the strain's effect, so their agreement on it says little. The energy of slip hasn't been checked against measurements. The effect of strain or of carriers hasn't been checked against measurements."}, {"for": ["none"], "about": "r²SCAN relaxed a member in the DFT code, with plane waves and PAW, and any other functional is a single point on that structure, scaled to its own volume but for HSE06 and TASK. The energy of slip hasn't been checked against measurements."}], "members": [{"member": "−3% of normal strain", "r2SCAN": 2660.0, "PBEsol": 2706.0, "RPBE": 2451.0, "LDA": 2696.0}, {"member": "none", "r2SCAN": 2138.0, "PBEsol": 2174.0, "RPBE": 1922.0, "LDA": 2170.0}, {"member": "+3% of normal strain", "r2SCAN": 1547.0, "PBEsol": 1578.0, "RPBE": 1307.0, "LDA": 1585.0}], "agreement": {"margin": 5.0, "all methods": {"on_each_member's_sign": {"agree": 3, "disagree": 0}, "on_each_pair's_order": {"agree": 3, "disagree": 0}}, "PBEsol against r2SCAN": {"on_each_member's_sign": {"agree": 3, "disagree": 0}, "on_each_pair's_order": {"agree": 3, "disagree": 0}, "mean_difference": 37.7, "mean_absolute_difference_as_percent_of_the_mean_size": 1.8, "mean_absolute_difference_in_changes_between_members_as_percent_of_their_mean_size": 1.3}, "RPBE against r2SCAN": {"on_each_member's_sign": {"agree": 3, "disagree": 0}, "on_each_pair's_order": {"agree": 3, "disagree": 0}, "mean_difference": -222.0, "mean_absolute_difference_as_percent_of_the_mean_size": 10.5, "mean_absolute_difference_in_changes_between_members_as_percent_of_their_mean_size": 2.8}, "LDA against r2SCAN": {"on_each_member's_sign": {"agree": 3, "disagree": 0}, "on_each_pair's_order": {"agree": 3, "disagree": 0}, "mean_difference": 35.3, "mean_absolute_difference_as_percent_of_the_mean_size": 1.7, "mean_absolute_difference_in_changes_between_members_as_percent_of_their_mean_size": 0.5}}}]}